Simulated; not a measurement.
{"property": "how strain changes a point defect's energies", "host": "α-Al2O3", "formula": "Al2O3", "defect": "Zr on a site of Al paired with Zr on a site of Al", "symbol": "Zr_Al–Zr_Al", "method": "Plane-wave PAW DFT, in a supercell of 190 sites with one k-point away from Γ, Gaussian smearing of 0.01 eV and no symmetry, at 0 K and without vibrations, dispersion or spin–orbit coupling. Each charge starts from its own lowest site, structure and spin, which a search of many sites, rebonded shapes and random moves had found in r²SCAN and HSE06, without strain and with an older build. HSE06 relaxed the atoms to 0.005 eV/Å without strain, and to 0.01 at each strain of the series. DD-r²SCAN and r²SCAN each moved the atoms again, without strain. Each method has its own lattice and elastic constants, and its cutoff's middle is 510 eV in HSE06, 570 eV in DD-r²SCAN and 570 eV in r²SCAN. DD-r²SCAN is a dielectric-dependent global hybrid on r²SCAN, whose 32.2% of exact exchange is the inverse of r²SCAN's optical permittivity. G₀W₀ gives only the slope of the host's gap, on r²SCAN's orbitals and lattice and among 4×4×4 k-points. Each relaxed cell was searched for lower electronic states, with an open shell's net spin held. A strained one starts from the unstrained structure and magnetic order, so another form may come lower under strain. Dipoles come from the stress less the perfect supercell's, averaged over the defect's own symmetry. Charged formation energies have Kumagai and Oba's correction, with r²SCAN's static permittivity and its slope in the strain. Their dipoles take the band edge's own slope, in place of the program's estimated offset.", "known_error": "Against measurements, and as a share of their mean size, HSE06 missed the volumes of 12 dopants in Si, Ge, GaAs and diamond by 20% on average, the pressure shifts of 16 levels in Si, Ge, GaAs and InP by 19%, and the traceless dipoles of 6 defects in Si and diamond by 26%, with every clear sign right. Most of those levels' shifts are largely the band's own. No other host was checked, and so no oxide or nitride.", "definitions": "Strain and stress are positive in tension. The conventional cell's a lies along x and its b in the plane of x and y, and tensors are listed as xx, yy, zz, yz, xz and xy. The elastic dipole is minus the formation energy's slope in the strain, with the atoms' chemical potentials fixed. The relaxation volume is that energy's slope in the pressure, where 1 Å³ is 6.24 meV/GPa. It's the crystal's change of volume at a fixed number of sites. An atom's listed neighbours are only its nearest, and may leave out bonds that are over about a tenth longer. A charged defect's values depend on where its electrons go, and have the Fermi level tied to the valence band's top unless they name the conduction band. Where a strain splits either edge, dipoles and slopes take its mean, while the series takes the highest valence state and the lowest conduction one. Under biaxial strain the crystal is a film on the named plane with a free face, and under uniaxial stress a bar along the named direction with free sides, both by linear elasticity. Slopes are for the printed orientation under each equivalent plane or direction. The series takes at each sign the one that lowers the energy most, as if the defect could turn. Each charge is oriented and turned by itself, so the difference of two charges' printed slopes needn't be a level's. The values hold only for the printed form and its copies under the host's symmetry. Any form on an unlike site or along an unlike bond wasn't strained, though it can lie close in energy and have slopes of the other sign.", "notes": ["At the charge 0: Another spin lay close in the search, so the spin is uncertain.", "By the search it can also take the charge -2 and +2, at which it wasn't strained.", "All the methods share a supercell and k-point that needn't have the host's symmetry. Where an unpaired electron has nearly equal orbitals to choose from, that can pick one or turn the dipole."], "host_crystal": {"space_group": "R-3c", "a_b_c_Å": {"HSE06": [4.753, 4.753, 12.98], "DD-r²SCAN": [4.719, 4.719, 12.89], "r²SCAN": [4.759, 4.759, 12.996]}, "volume_per_atom_Å3": {"HSE06": 8.46, "DD-r²SCAN": 8.29, "r²SCAN": 8.5}, "bulk_modulus_GPa": {"HSE06": 258, "DD-r²SCAN": 277, "r²SCAN": 255}, "elastic_constants_in_HSE06_GPa": {"C11": 500, "C12": 166, "C13": 121, "C14": 21, "C24": -21, "C33": 503, "C44": 150, "C56": 21, "C66": 167}, "band_gap_eV": {"HSE06": 8.17, "DD-r²SCAN": 10.51, "r²SCAN": 7.15}, "gap_under_pressure_meV_per_GPa": {"HSE06": 51.3, "DD-r²SCAN": 50.2, "r²SCAN": 49.6, "G₀W₀": 56.8}, "dipole_to_add_per_unit_charge_for_the_conduction_band_in_HSE06_eV": [17.6, 17.6, 5.3, 0.0, 0.0, 0.0]}, "states": [{"charge": 1, "net_spin_μB": 1, "structure_in_HSE06": {"point_group_within_0.04_Å": "32", "in_words": "One Zr has 6 O at 2.01 to 2.16 Å and 1 Zr at 2.76 Å, and lies on a site of Al, which in the perfect crystal has 6 neighbours at a mean 1.91 Å. A second has the same distances. The largest moments, in μB, are 0.35 on Zr and 0.35 on Zr.", "nearest_atoms_Å": ["Zr 0.00 0.00 -1.38", "Zr 0.00 0.00 1.38", "O -0.81 1.65 2.20", "O -0.82 -1.65 -2.20", "O -1.02 -1.53 2.20", "O 1.83 -0.12 2.20", "O 1.83 0.12 -2.20", "O -1.02 1.53 -2.20", "O 0.83 -1.44 0.00", "O -1.66 0.00 0.00", "O 0.83 1.44 0.00"]}, "Bader_charges_and_volumes_in_HSE06": "Zr +2.44 e and 9.9 Å³; Zr +2.44 e and 9.9 Å³; the perfect host's Al +2.59 e and 3.1 Å³; the perfect host's O -1.72 e and 12.0 Å³", "elastic_dipole_eV": {"HSE06": [36.8, 36.8, 32.9, 0.0, 0.0, 0.0], "DD-r²SCAN": [40.1, 40.1, 34.9, 0.0, 0.0, 0.0], "r²SCAN": [37.4, 37.4, 33.0, 0.0, 0.0, 0.0]}, "relaxation_volume_Å3": {"HSE06": 22.0, "DD-r²SCAN": 22.1, "r²SCAN": 22.5}, "relaxation_volume_with_the_Fermi_level_at_the_conduction_band_Å3": {"HSE06": 30.2, "DD-r²SCAN": 30.2, "r²SCAN": 30.4}, "slopes_of_the_formation_energy": {"meV_per_%_of_biaxial_strain": {"(0 0 1)": {"HSE06": -577, "DD-r²SCAN": -634, "r²SCAN": -593}}, "meV_per_%_of_strain_under_uniaxial_stress": {"[1 0 0], [0 1 0], [1 1 0]": {"HSE06": -202, "DD-r²SCAN": -224, "r²SCAN": -209}}}}, {"charge": 0, "net_spin_μB": 0, "structure_in_HSE06": {"point_group_within_0.1_Å": "32", "in_words": "One Zr has 6 O at 2.07 to 2.16 Å, 1 Zr at 2.59 Å and 3 Al at 2.90 Å, and lies on a site of Al, which in the perfect crystal has 6 neighbours at a mean 1.91 Å. A second has the same distances.", "nearest_atoms_Å": ["Zr 0.00 0.00 -1.30", "Zr 0.00 0.00 1.29", "O 1.85 0.13 -2.20", "O -0.81 -1.67 -2.20", "O 1.85 -0.13 2.20", "O -0.81 1.67 2.20", "O -1.04 -1.54 2.20", "O -1.04 1.54 -2.20", "O 0.86 -1.50 0.00", "O -1.73 0.00 0.00", "O 0.86 1.50 0.00", "Al -2.48 1.44 -0.86", "Al 0.01 2.87 0.86", "Al 0.00 -2.87 -0.86", "Al 2.48 -1.44 0.86", "Al 2.48 1.44 -0.86", "Al -2.49 -1.43 0.86"]}, "Bader_charges_and_volumes_in_HSE06": "Zr +2.14 e and 10.6 Å³; Zr +2.14 e and 10.6 Å³", "elastic_dipole_eV": {"HSE06": [42.3, 42.3, 27.4, 0.0, 0.0, 0.0], "DD-r²SCAN": [45.9, 45.9, 29.3, 0.0, 0.0, 0.0], "r²SCAN": [42.8, 42.8, 27.2, 0.0, 0.0, 0.0]}, "relaxation_volume_Å3": {"HSE06": 23.0, "DD-r²SCAN": 23.2, "r²SCAN": 23.4}, "slopes_of_the_formation_energy": {"meV_per_%_of_biaxial_strain": {"(0 0 1)": {"HSE06": -714, "DD-r²SCAN": -777, "r²SCAN": -729}}, "meV_per_%_of_strain_under_uniaxial_stress": {"[1 0 0], [0 1 0], [1 1 0]": {"HSE06": -250, "DD-r²SCAN": -274, "r²SCAN": -257}}}}, {"charge": -1, "net_spin_μB": 1, "structure_in_HSE06": {"point_group_within_0.04_Å": "-1", "in_words": "One Zr has 6 O at 2.07 to 2.23 Å, 1 Zr at 2.56 Å and 3 Al at 2.76 to 2.91 Å, and lies on a site of Al, which in the perfect crystal has 6 neighbours at a mean 1.91 Å. A second has the same distances. The host's other largest moves are O by 0.37 Å and O by 0.37 Å. The largest moments, in μB, are 0.34 on Zr and 0.34 on Zr.", "nearest_atoms_Å": ["Zr -0.02 1.26 -0.23", "Zr 0.02 -1.26 0.23", "O 1.88 -1.47 1.11", "O -1.88 1.47 -1.11", "O -0.89 0.22 1.39", "O 0.89 -0.22 -1.40", "O -1.56 -1.47 -1.21", "O 1.56 1.47 1.21", "O 1.07 2.87 -1.16", "O -1.07 -2.87 1.16", "O 0.83 -2.73 -1.22", "O -0.83 2.73 1.22", "Al 0.08 -1.42 -2.52", "Al -0.08 1.42 2.52", "Al 2.42 -2.76 -0.28", "Al -2.42 2.76 0.28", "Al 2.41 2.78 0.23", "Al -2.41 -2.78 -0.23"]}, "Bader_charges_and_volumes_in_HSE06": "Zr +1.85 e and 11.3 Å³; Zr +1.85 e and 11.3 Å³", "elastic_dipole_eV": {"HSE06": [48.6, 40.1, 38.7, 6.5, -7.3, -0.8], "DD-r²SCAN": [52.5, 43.2, 42.1, 7.1, -7.8, -0.8], "r²SCAN": [49.2, 40.4, 39.0, 6.6, -7.5, -0.8]}, "relaxation_volume_Å3": {"HSE06": 26.3, "DD-r²SCAN": 26.5, "r²SCAN": 26.8}, "relaxation_volume_with_the_Fermi_level_at_the_conduction_band_Å3": {"HSE06": 18.1, "DD-r²SCAN": 18.5, "r²SCAN": 18.9}, "slopes_of_the_formation_energy": {"meV_per_%_of_biaxial_strain": {"(0 0 1)": {"HSE06": -700, "DD-r²SCAN": -754, "r²SCAN": -712}}, "meV_per_%_of_strain_under_uniaxial_stress": {"[1 0 0]": {"HSE06": -288, "DD-r²SCAN": -313, "r²SCAN": -296}, "[0 1 0]": {"HSE06": -221, "DD-r²SCAN": -239, "r²SCAN": -226}, "[1 1 0]": {"HSE06": -227, "DD-r²SCAN": -246, "r²SCAN": -232}}}}], "levels": [{"transition": "(+1/0)", "above_the_valence_band_eV": {"HSE06": 5.58, "DD-r²SCAN": 6.76, "r²SCAN": 4.79}, "growth_of_its_distance_from_the_valence_band_meV_per_GPa": {"HSE06": 6, "DD-r²SCAN": 6, "r²SCAN": 6}, "growth_of_its_distance_from_the_conduction_band_meV_per_GPa": {"HSE06": 45, "DD-r²SCAN": 44, "r²SCAN": 44}}, {"transition": "(0/-1)", "notes": ["These charges' lowest forms are different centres, on unlike sites, along unlike axes or with their parts exchanged. So this level and its shifts hold only if the defect can move from one to the other."], "above_the_valence_band_eV": {"HSE06": 6.6, "DD-r²SCAN": 7.83, "r²SCAN": 5.78}, "growth_of_its_distance_from_the_valence_band_meV_per_GPa": {"HSE06": 21, "DD-r²SCAN": 21, "r²SCAN": 21}, "growth_of_its_distance_from_the_conduction_band_meV_per_GPa": {"HSE06": 30, "DD-r²SCAN": 29, "r²SCAN": 28}}], "agreement_of_the_methods": "Each of the defect's volumes and slopes has 3 methods. Of the 17 that aren't close to zero, they agree on every sign, and their range is a median 7% of the largest size. They agree on the order of the charges' volumes.", "series_in_HSE06": {"hydrostatic_pressure": {"volume_change_%": [-1.5, 0.0, 1.5], "pressure_GPa": [3.99, 0.0, -3.74], "band_gap_eV": [8.369, 8.17, 7.973], "charge_+1": {"change_in_formation_energy_meV": [540, 0, -521], "the_same_at_the_conduction_band_meV": [739, 0, -718], "mean_distance_from_Zr_to_its_6_nearest_O_Å": [2.079, 2.087, 2.095]}, "charge_0": {"change_in_formation_energy_meV": [565, 0, -545], "mean_distance_from_Zr_to_its_6_nearest_O_Å": [2.104, 2.113, 2.122]}, "charge_-1": {"change_in_formation_energy_meV": [645, 0, -626], "mean_distance_from_Zr_to_its_6_nearest_O_Å": [2.124, 2.134, 2.144]}, "(+1/0)_above_the_valence_band_eV": [5.6, 5.575, 5.551], "(0/-1)_between_different_centres_above_the_valence_band_eV": [6.678, 6.598, 6.517]}, "biaxial_strain_on_(0 0 1)": {"strain_%": [-2.0, -1.0, 0.0, 1.0, 2.0], "stress_GPa": [-13.01, -6.29, 0.0, 5.88, 11.37], "volume_change_per_unit_strain": 1.52, "band_gap_eV": [8.594, 8.408, 8.17, 7.843, 7.519], "rise_of_the_valence_top_beyond_its_mean_slope_meV": [222, 88, 0, -2, -6], "charge_+1": {"change_in_formation_energy_meV": [1415, 674, 0, -567, -1118], "the_same_at_the_conduction_band_meV": [1839, 912, 0, -894, -1769], "mean_distance_from_Zr_to_its_6_nearest_O_Å": [2.067, 2.077, 2.087, 2.097, 2.107]}, "charge_0": {"change_in_formation_energy_meV": [1464, 723, 0, -705, -1392], "mean_distance_from_Zr_to_its_6_nearest_O_Å": [2.092, 2.103, 2.113, 2.124, 2.135]}, "charge_-1": {"change_in_formation_energy_meV": [1194, 618, 0, -696, -1378], "mean_distance_from_Zr_to_its_6_nearest_O_Å": [2.114, 2.124, 2.134, 2.145, 2.156]}, "(+1/0)_above_the_valence_band_eV": [5.625, 5.625, 5.575, 5.438, 5.302], "(0/-1)_between_different_centres_above_the_valence_band_eV": [6.328, 6.493, 6.598, 6.607, 6.611]}, "uniaxial_stress_along_[1 0 0]_unless_another_is_named": {"strain_%": [-1.0, 0.0, 1.0], "stress_GPa": [-4.3, 0.0, 4.23], "volume_change_per_unit_strain": 0.53, "band_gap_eV": [8.242, 8.17, 8.053], "rise_of_the_valence_top_beyond_its_mean_slope_meV": [40, 0, 0], "charge_+1": {"change_in_formation_energy_meV": [242, 0, -201], "the_same_at_the_conduction_band_meV": [314, 0, -318], "mean_distance_from_Zr_to_its_6_nearest_O_Å": [2.083, 2.087, 2.09]}, "charge_0": {"change_in_formation_energy_meV": [250, 0, -250], "mean_distance_from_Zr_to_its_6_nearest_O_Å": [2.109, 2.113, 2.117]}, "charge_-1": {"direction": ["[0 1 0]", null, "[1 0 0]"], "change_in_formation_energy_meV": [183, 0, -293], "mean_distance_from_Zr_to_its_6_nearest_O_Å": [2.131, 2.134, 2.138]}, "(+1/0)_above_the_valence_band_eV": [5.584, 5.575, 5.527], "(0/-1)_between_different_centres_above_the_valence_band_eV": [6.531, 6.598, 6.554]}}, "run_times": ["HSE06 relaxation and search for lower states of the perfect supercell, in the DFT code (190 atoms): 35 s on one H200.", "HSE06 relaxation and search for lower states, in the DFT code, 3 runs (190 atoms): 42 to 62 s each on one H100.", "HSE06 relaxations and searches for lower states under strain of the perfect supercell, in the DFT code (190 atoms): 43 s on one H100.", "HSE06 relaxations and searches for lower states under strain of the perfect supercell, in the DFT code, 3 runs (190 atoms): 38 to 74 s each on one H200.", "HSE06 relaxations and searches for lower states under strain, in the DFT code, 3 runs (190 atoms): 182 to 415 s each on one H100.", "DD-r²SCAN relaxation and search for lower states of the perfect supercell, in the DFT code (190 atoms): 36 s on one H200.", "DD-r²SCAN relaxation and search for lower states, in the DFT code, 3 runs (190 atoms): 46 to 104 s each on one H100.", "r²SCAN relaxation and search for lower states of the perfect supercell, in the DFT code (190 atoms): 118 s on 8 vCPUs (AMD EPYC).", "r²SCAN relaxation and search for lower states, in the DFT code, 3 runs (190 atoms): 336 to 704 s each on 8 vCPUs (AMD EPYC 9755)."]}